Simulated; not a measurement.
{"formula": "AuIr2Te4", "space_group": "Fd-3m", "property": "orbital make-up of the electronic states", "method": {"name": "r²SCAN+rVV10, with Löwdin's projections of the states", "program": "our DFT code", "known_error": "In our tests on 61 crystals, our DFT code and VASP agreed within 0.05 eV on a centre and 1 point on a share nine times in ten, but another choice of orbitals often changes a share by 10 to 60% of itself, and typically moves a centre by 0.1 eV, or by 0.3 for an early metal's d and 0.7 for a metal's p."}, "notes": ["Our DFT code projects the states on free atoms' orbitals, made orthogonal by Löwdin's method, and our own script averages over energy, so counts and shares are approximate.", "A shell's centre is the mean energy of the middle 80% of its filled states, over all its element's atoms, and its marks are the means around their 10% and 90% points. Its count includes its share of the bonds, so a formally empty shell has one too.", "Energies are from the Fermi level, and states are counted down to −12 eV, or −17 for Te 5s and Te 5p. A shell may have gaps between its marks, so its centre is a mean and needn't be a level. Weight in a distant band can pull a mark far out, and the centre too.", "Densities of states are of both spins, and are converged to about 5%, except beside narrow peaks and in dips. Those at the Fermi level are averaged over about 0.1 eV, so beside a steep edge they take in its tail.", "The rest of the states lies in shells that aren't named, such as most elements' outer s, or in no orbital, as between the atoms. Most metals' empty p shells aren't projected on, so their neighbours' counts and shares take in part of that weight.", "These states are calculated without spin–orbit coupling, which would split Au 5d, Ir 5d and Te 5p."], "structure": {"origin_choice": 2, "cell": {"a": 11.195}, "sites": [["Au", "8a", 0.125, 0.125, 0.125], ["Ir", "16d", 0.5, 0.5, 0.5], ["Te", "32e", 0.264, 0.264, 0.264]], "relaxed_in": "r²SCAN+rVV10", "starting_structure": "a guess, made by putting other elements into another crystal's structure, and relaxing or resizing it with learned potentials"}, "values": {"filled_shells": {"Au 5d": {"electrons_per_atom": 9.7, "centre_eV": -4.51, "lower_mark_eV": -5.8, "upper_mark_eV": -2.7}, "Ir 5d": {"electrons_per_atom": 8.0, "centre_eV": -2.93, "lower_mark_eV": -5.3, "upper_mark_eV": -1.2}, "Te 5s": {"electrons_per_atom": 1.8, "centre_eV": -12.06, "lower_mark_eV": -13.3, "upper_mark_eV": -7.6}, "Te 5p": {"electrons_per_atom": 4.1, "centre_eV": -3.91, "lower_mark_eV": -6.4, "upper_mark_eV": -0.9}}, "states_at_the_fermi_level_per_eV_per_atom": 0.48, "mean_states_per_eV_per_atom_in_ranges_from_the_fermi_level": {"−1.5 to 0 eV": 0.59, "−0.3 to 0 eV": 0.45, "0 to 0.3 eV": 0.38, "0 to 1.5 eV": 0.26}, "shares_at_the_fermi_level_percent": {"Te 5p": 64, "Ir 5d": 25, "Au 5d": 6, "the rest": 5}, "states_at_the_fermi_level_per_eV_per_atom_of_its_element": {"Au 5d": 0.2, "Ir 5d": 0.42, "Te 5s": 0.004, "Te 5p": 0.54}}, "ground_state": {"method": "r²SCAN+rVV10", "program": "our DFT code", "energy_above_hull_meV_per_atom": 29, "magnetic_order": "none"}, "notes_on_the_results": {"notes": ["Within 1.5 eV of the Fermi level the density of states, per eV and atom and averaged over about 0.1 eV, is highest (0.93) at −1.10 eV. Unaveraged, it is under 0.002, as in a gap or a very light band, from about +0.43 to +0.83 eV.", "The remaining notes are on the crystal's structure and ground state.", "Spin–orbit coupling takes the ground state's density of states at the Fermi level from 0.48 to 0.34 per eV per atom."]}, "run_times": {"this_property": ["Our DFT code, r²SCAN+rVV10 single point with density of states (14 atoms, 6×6×6 k-mesh, 10×10×10 k-mesh for the density of states): 21 s on 16 vCPUs (AMD EPYC)."]}}